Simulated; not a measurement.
{"material": "P2₁3 ZrOS(110) on P2₁/c Ca₃WO₆(10-1)", "family": "junctions of semiconductors and insulators", "design": {"substrate": "Ca3WO6", "film": "ZrOS", "fit": 1}, "method": "One abrupt interface between two stoichiometric slabs in vacuum, at 0 K, with the film strained to the substrate. Indices are on the axes of each space group's standard setting. Each crystal was relaxed beforehand in r²SCAN+rVV10 in VASP. The learned potential PET-MAD ranked its faces and endings, and with D3 chose the arrangement, and but for magnetic metals and some other magnets set the film's thinning and inner displacements and each slab's far face, which DFT holds as they are. r²SCAN+rVV10 in our DFT code (PAW, 480 eV, dipole correction) relaxed up to 6 Å on each side of the interface, and the same atoms of each slab alone, for up to three pairs of endings. The values are those of the pair with the highest work of separation less the cost of its two cuts, which is the potential's less what the bare slabs gain in DFT. Band edges are those of the unstrained bulk crystals in HSE06, plus any spin–orbit shift from r²SCAN in VASP, lined up by the atoms' potentials in each slab's middle, and followed to the interface along any field there.", "check_against_measurements": {"summary": "The valence offsets were compared with published measurements on 103 pairs, whatever face was measured, and the conduction offsets on 40, many of them derived from measured gaps. They were 0.91 and 0.93 eV off (root mean square). Half of the valence offsets were within 0.38 eV, but 19 missed by over 1 eV, and the worst by 3.9 eV. Sorted afterwards, those with a face that is said to be made neutral by a partly filled plane, or with a warning of a field, did no better than predicting no change, and those with a gap of over 6 eV were about 1.2 eV off. The work and the dipole are unchecked. About a fifth of the library was added after this comparison: most of its magnets, ordered alloys and semimetals, every crystal of over 24 atoms, and those with Pr, Nd or a noble gas.", "properties": {"valence offset": {"bar": "missed, with a mean error in a change of 0.92 eV, against a bar of 0.35 and 1.76 for predicting no change", "least_change_taken_as_resolved": "0.95 eV"}, "conduction offset": {"bar": "missed, with a mean error in a change of 0.70 eV, against a bar of 0.35 and 1.42 for predicting no change", "least_change_taken_as_resolved": "0.95 eV"}}}, "warnings": ["Nothing tests how far the two crystals would react in time, or whether this interface could be grown. Other faces, endings or oxygen contents can give very different values."], "caution": "Some of these results are doubtful; see the notes after them.", "substrate": {"formula": "Ca3WO6", "space_group": "P2_1/c", "lattice_lengths_A": [5.518, 5.811, 9.664], "face": "(10-1)", "cells_in_the_ending": 1, "outer_planes_before_relaxing": "O, O₂ at 0.8 Å, Ca₃W at 1.6 Å, O₂ at 2.3 Å (the cut goes through a plane of O₂, and leaves it partly filled, with O)", "on_the_relaxed_bare_face": "each element's outermost atom lies at a depth of 0.0 Å for O, 1.3 Å for W and 1.5 Å for Ca", "hse06_gap_eV": 4.62, "r2scan_rvv10_gap_without_spin_orbit_coupling_eV": 3.63, "spin_orbit_coupling_included": true, "bare_ionisation_energy_eV": 7.51, "bare_electron_affinity_eV": 2.89}, "film": {"formula": "ZrOS", "space_group": "P2_13", "lattice_lengths_A": [5.708, 5.708, 5.708], "face": "(110)", "cells_in_the_ending": 1, "outer_planes_before_relaxing": "S, ZrOS at 0.7 Å, ZrO at 1.3 Å, ZrO at 2.0 Å", "on_the_relaxed_bare_face": "each element's outermost atom lies at a depth of 0.0 Å for S, 0.7 Å for O and 1.0 Å for Zr", "note": "The lattice lengths are the unstrained crystal's, and the bare levels the strained film's.", "hse06_gap_eV": 3.48, "r2scan_rvv10_gap_without_spin_orbit_coupling_eV": 2.82, "spin_orbit_coupling_included": true, "bare_ionisation_energy_eV": 7.04, "bare_electron_affinity_eV": 3.56}, "fit": "1 cell of ZrOS(110) on 1 of Ca₃WO₆(10-1), with [001] along [010], in 46.3 Å² and 130 atoms; the film is strained by +1.8% and −1.3% in the plane and −0.1% along its normal", "values": {"valence_offset_eV": 1.95, "conduction_offset_eV": 0.81, "work_of_separation_J_per_m2": 1.98, "shortest_distance_across_A": 2.06, "interface_dipole_eV": 1.48, "alignment": "staggered (type II), with the lower conduction edge in Ca₃WO₆ and the higher valence edge in ZrOS"}, "standard_errors": {"work_of_separation_J_per_m2": 0.06, "valence_offset_eV": 0.36, "conduction_offset_eV": 0.36, "interface_dipole_eV": 0.22, "shortest_distance_across_A": 0.03}, "definitions": {"valence_offset_eV": "The film's valence edge less the substrate's.", "conduction_offset_eV": "The film's conduction edge less the substrate's.", "work_of_separation_J_per_m2": "The energy to part the interface into two relaxed slabs, with the film still strained.", "shortest_distance_across_A": "The shortest distance between an atom of the substrate and one of the film.", "interface_dipole_eV": "How far joining raises the film's levels against the substrate's, from where a common vacuum level puts them.", "standard_errors": "Rough allowances for tied endings, a field in a slab, charge in r²SCAN's bands or a semimetal's gap on the k-mesh. They aren't statistical, and leave out the method's own error."}, "search": ["the learned potential PET-MAD, with D3's dispersion, relaxed 64 placings of 2 pairs of endings, and has a work of separation of 2.06 J/m² for this one", "Ca₃WO₆ ends, before relaxing and in one cell of its face, in O, O₂ at 0.8 Å, Ca₃W at 1.6 Å, O₂ at 2.3 Å (the cut goes through a plane of O₂, and leaves it partly filled, with O)", "ZrOS ends, before relaxing and in one cell of its face, in S, ZrOS at 0.7 Å, ZrO at 1.3 Å, ZrO at 2.0 Å", "ZrOS is chiral, and the search may have laid it in either hand"], "other_endings": ["in the same DFT with Ca₃WO₆ ending in O₂, O at 0.5 Å, Ca₃W at 1.2 Å, O₂ at 2.0 Å, which ranks 0.03 J/m² behind: valence offset +1.22 eV, conduction offset +0.09 eV, dipole +1.05 eV and work of separation 1.85 J/m², with a bare ionisation energy of 7.21 eV for Ca₃WO₆ and Zr–O nearest across (its joined cell's furthest atom, of O, moved 1.20 Å; less sure, for a rearranged joined cell)", "another pair of endings ties with the first, in this ranking or in the potential's alone, so its values could have come first"], "bonding": "shortest distance across 2.06 Å (Zr–O, the film's atom first); contacts within 1.17 times their covalent radii and 0.7 Å of both atoms' shortest: Zr–O 6.5 per nm² at 2.06–2.69 Å, O–Ca 2.2 per nm² at 2.42 Å, S–Ca 8.6 per nm² at 2.71–3.20 Å", "structure": {"cell_A": [[5.811, 0.0, 0.0], [0.0, 7.967, 0.0], [0.0, 0.0, 53.76]], "symbols": "O O O Ca Ca W Ca O O O O O O Ca Ca W Ca O O O O O O Ca Ca W Ca O O O O O O Ca Ca W Ca O O O O O O Ca Ca W Ca O O O O O O Ca Ca W Ca O O O O O O Ca Ca W Ca O O O S Zr O S Zr O O Zr Zr O S S S Zr O S Zr O O Zr Zr O S S S Zr O S Zr O O Zr Zr O S S S Zr O S Zr O O Zr Zr O S S S Zr O S Zr O O Zr Zr O S S", "substrate_atoms": 70, "positions_from_the_learned_potential_A": [[4.68, 3.48, 7.19], [1.68, 3.55, 7.8], [0.28, 5.78, 8.16], [3.29, 2.33, 8.73], [5.71, 7.86, 8.8], [0.02, 3.93, 8.46], [2.48, 5.66, 8.99], [5.58, 2.06, 9.19], [4.19, 4.35, 9.68], [3.7, 7.56, 9.65], [1.03, 4.24, 10.29], [1.22, 7.36, 10.53], [2.59, 1.75, 10.82], [5.49, 5.73, 11.31], [2.88, 3.92, 11.51], [2.88, 7.93, 11.4], [0.32, 2.08, 11.4], [3.21, 6.12, 11.98], [4.51, 0.48, 12.24], [4.78, 3.5, 12.64], [1.89, 0.33, 12.99], [1.6, 3.34, 13.26], [0.31, 5.71, 13.53], [3.25, 1.88, 14.08], [0.0, 7.9, 14.17], [0.0, 3.92, 14.17], [2.56, 5.96, 14.27], [5.5, 2.12, 14.81], [4.21, 4.49, 15.09], [3.92, 7.5, 15.36], [1.02, 4.33, 15.74], [1.3, 7.34, 16.02], [2.59, 1.74, 16.29], [5.46, 5.88, 16.84], [2.91, 3.93, 16.93], [2.91, 7.92, 16.93], [0.35, 1.99, 17.03], [3.22, 6.13, 17.57], [4.51, 0.52, 17.85], [4.8, 3.54, 18.12], [1.89, 0.36, 18.5], [1.6, 3.38, 18.77], [0.31, 5.74, 19.05], [3.25, 1.91, 19.6], [0.0, 7.93, 19.69], [0.0, 3.95, 19.69], [2.56, 5.99, 19.78], [5.5, 2.16, 20.33], [4.21, 4.52, 20.61], [3.92, 7.54, 20.88], [1.03, 4.38, 21.24], [1.27, 7.45, 21.56], [2.62, 1.75, 21.84], [5.44, 5.93, 22.26], [2.91, 3.92, 22.4], [2.92, 7.94, 22.48], [0.33, 1.87, 22.52], [3.17, 6.11, 23.0], [4.51, 0.46, 23.45], [4.8, 3.46, 23.57], [1.89, 0.37, 24.06], [1.65, 3.44, 24.33], [0.26, 5.73, 24.37], [3.26, 2.0, 25.17], [0.09, 7.85, 25.36], [0.01, 3.92, 25.12], [2.45, 5.79, 25.11], [5.53, 2.18, 25.88], [4.0, 4.37, 25.86], [0.54, 4.78, 26.68], [1.0, 1.46, 46.57], [1.38, 3.74, 45.52], [3.83, 0.37, 45.82], [0.11, 5.8, 46.04], [2.29, 7.26, 45.25], [2.92, 5.21, 45.28], [5.55, 3.19, 44.54], [5.12, 1.12, 44.53], [4.34, 4.72, 43.86], [0.95, 0.0, 43.85], [2.84, 2.58, 43.79], [3.76, 7.21, 43.14], [0.89, 5.21, 42.54], [1.41, 7.79, 41.81], [3.86, 4.48, 41.84], [5.73, 1.89, 41.82], [2.26, 3.24, 41.26], [2.75, 1.24, 41.07], [5.65, 7.19, 40.58], [5.17, 5.18, 40.38], [4.33, 0.66, 39.83], [0.95, 3.97, 39.8], [2.82, 6.53, 39.82], [3.77, 3.23, 39.14], [0.86, 1.22, 38.47], [1.43, 3.78, 37.78], [3.85, 0.48, 37.81], [5.73, 5.88, 37.79], [2.26, 7.23, 37.23], [2.75, 5.22, 37.04], [5.65, 3.21, 36.55], [5.17, 1.2, 36.35], [4.33, 4.64, 35.8], [0.95, 7.95, 35.77], [2.82, 2.55, 35.79], [3.77, 7.21, 35.11], [0.86, 5.2, 34.44], [1.43, 7.77, 33.75], [3.85, 4.46, 33.78], [5.73, 1.9, 33.76], [2.26, 3.24, 33.19], [2.75, 1.24, 33.01], [5.65, 7.19, 32.52], [5.17, 5.19, 32.33], [4.32, 0.64, 31.77], [0.95, 3.98, 31.74], [2.82, 6.52, 31.75], [3.78, 3.24, 31.09], [0.89, 1.22, 30.46], [1.52, 3.85, 29.73], [3.88, 0.41, 29.76], [5.78, 5.92, 29.75], [2.17, 7.34, 29.07], [2.75, 5.33, 28.87], [5.71, 3.21, 28.62], [5.19, 1.24, 28.38], [4.45, 4.64, 27.84], [0.86, 0.06, 27.66], [2.9, 2.55, 27.87], [3.75, 7.36, 26.92]], "relaxed_positions_A": [[4.68, 3.48, 7.19], [1.68, 3.55, 7.8], [0.28, 5.78, 8.16], [3.29, 2.33, 8.73], [5.71, 7.86, 8.8], [0.02, 3.93, 8.46], [2.48, 5.66, 8.99], [5.58, 2.06, 9.19], [4.19, 4.35, 9.68], [3.7, 7.56, 9.65], [1.03, 4.24, 10.29], [1.22, 7.36, 10.53], [2.59, 1.75, 10.82], [5.49, 5.73, 11.31], [2.88, 3.92, 11.51], [2.88, 7.93, 11.4], [0.32, 2.08, 11.4], [3.21, 6.12, 11.98], [4.51, 0.48, 12.24], [4.78, 3.5, 12.64], [1.89, 0.33, 12.99], [1.6, 3.34, 13.26], [0.31, 5.71, 13.53], [3.25, 1.88, 14.08], [0.0, 7.9, 14.17], [0.0, 3.92, 14.17], [2.56, 5.96, 14.27], [5.5, 2.12, 14.81], [4.21, 4.49, 15.09], [3.92, 7.5, 15.36], [1.02, 4.33, 15.74], [1.3, 7.34, 16.02], [2.59, 1.74, 16.29], [5.46, 5.88, 16.84], [2.91, 3.93, 16.93], [2.91, 7.92, 16.93], [0.35, 1.99, 17.03], [3.22, 6.13, 17.57], [4.51, 0.52, 17.85], [4.8, 3.54, 18.12], [1.89, 0.36, 18.5], [1.6, 3.38, 18.77], [0.31, 5.74, 19.05], [3.25, 1.91, 19.6], [0.0, 7.93, 19.69], [0.0, 3.95, 19.69], [2.56, 5.99, 19.78], [5.5, 2.16, 20.33], [4.21, 4.52, 20.61], [3.92, 7.54, 20.88], [1.03, 4.38, 21.24], [1.27, 7.44, 21.55], [2.62, 1.75, 21.83], [5.44, 5.93, 22.28], [2.91, 3.91, 22.39], [2.92, 7.94, 22.48], [0.33, 1.87, 22.53], [3.17, 6.11, 22.99], [4.5, 0.46, 23.45], [4.79, 3.46, 23.58], [1.88, 0.37, 24.05], [1.64, 3.44, 24.33], [0.26, 5.73, 24.39], [3.26, 2.0, 25.17], [0.1, 7.85, 25.37], [-0.0, 3.92, 25.13], [2.46, 5.78, 25.1], [5.53, 2.17, 25.89], [3.99, 4.37, 25.86], [0.54, 4.76, 26.69], [1.0, 1.46, 46.58], [1.38, 3.74, 45.53], [3.82, 0.37, 45.83], [0.11, 5.8, 46.06], [2.28, 7.26, 45.26], [2.92, 5.21, 45.29], [5.54, 3.19, 44.55], [5.12, 1.12, 44.55], [4.34, 4.72, 43.87], [0.95, -0.0, 43.86], [2.84, 2.58, 43.8], [3.76, 7.2, 43.15], [0.89, 5.21, 42.56], [1.41, 7.79, 41.82], [3.86, 4.48, 41.85], [5.72, 1.89, 41.83], [2.26, 3.24, 41.27], [2.75, 1.24, 41.08], [5.65, 7.19, 40.59], [5.16, 5.18, 40.4], [4.33, 0.66, 39.84], [0.94, 3.96, 39.81], [2.82, 6.53, 39.83], [3.77, 3.22, 39.16], [0.86, 1.22, 38.48], [1.43, 3.78, 37.79], [3.85, 0.48, 37.82], [5.73, 5.88, 37.8], [2.26, 7.23, 37.24], [2.75, 5.22, 37.05], [5.65, 3.2, 36.56], [5.16, 1.2, 36.37], [4.33, 4.64, 35.81], [0.94, 7.95, 35.78], [2.82, 2.55, 35.8], [3.77, 7.21, 35.12], [0.86, 5.2, 34.45], [1.43, 7.76, 33.76], [3.85, 4.46, 33.79], [5.73, 1.89, 33.77], [2.26, 3.24, 33.21], [2.75, 1.24, 33.02], [5.65, 7.19, 32.53], [5.17, 5.19, 32.34], [4.32, 0.64, 31.78], [0.96, 3.99, 31.75], [2.82, 6.53, 31.76], [3.78, 3.24, 31.1], [0.88, 1.22, 30.47], [1.51, 3.85, 29.75], [3.88, 0.41, 29.76], [5.77, 5.93, 29.76], [2.17, 7.35, 29.07], [2.73, 5.33, 28.88], [5.7, 3.21, 28.63], [5.18, 1.25, 28.39], [4.43, 4.65, 27.86], [0.84, 0.06, 27.67], [2.89, 2.54, 27.86], [3.76, 7.34, 26.93]], "largest_force_eV_per_A": 0.075}, "notes_on_the_results": {"warnings": ["Ca₃WO₆'s bare levels, and so the dipole, are those of its partly filled plane, and may be far from a real surface's. So may the line-up, where the crystals hardly bond."]}, "run_times": ["structure search with the learned potential PET-MAD and D3 (130 atoms): 281 s on 16 vCPUs (AMD EPYC).", "r²SCAN+rVV10 potentials and edges of a bulk crystal in our DFT code, 2 runs (12 to 20 atoms): 5 to 10 s each on 16 vCPUs (AMD EPYC, Intel Xeon).", "HSE06 band edges of a bulk crystal in our DFT code (20 atoms): 14 s on 60 vCPUs (Intel Xeon).", "HSE06 band edges of a bulk crystal in our DFT code (12 atoms): 12 s on 16 vCPUs (AMD EPYC).", "r²SCAN+rVV10 relaxation of a slab in our DFT code, 5 runs (60 to 130 atoms): 61 to 592 s each on 16 vCPUs (AMD EPYC, Intel Xeon).", "r²SCAN+rVV10 single point of a slab in our DFT code, 5 runs (60 to 130 atoms): 41 to 229 s each on 16 vCPUs (AMD EPYC, Intel Xeon)."]}